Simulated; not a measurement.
{"film": "amorphous InGaZnO₄ of low density (5.24 g/cm³)", "defect": "two H in an oxygen vacancy", "series": "Pairs of H in oxygen vacancies in amorphous InGaZnO₄ of low density (5.24 g/cm³), from site to site", "method": "Plane-wave PAW DFT in our DFT code, at the one k-point (¼, ¼, ¼) and at the film's own fixed lattice. r²SCAN found the structures, with the middle of a smooth cutoff at 330 eV in the searches and then at 540 eV. HSE06, DD-PBE0 and HISS are single points at those structures, at 510 eV. DD-PBE0 has 1/ε∞ = 0.307 of exact exchange, by the film's calculated ε∞, and HISS is a double range-separated hybrid. An even number of electrons was relaxed without spin, and then tested for a lower magnetic state in r²SCAN, but in the hybrids only at saddles with a narrow gap. \"HSE06, relaxed\" is no single point, but has each structure converged again in HSE06. At each charge DFT relaxed starting structures about the site, and for a full shell that stayed there a learned potential proposed more. The lowest form at the site was taken, which needn't be the lowest in the cell. Where hops were searched, it then settled, step by step, into any lower minimum that it reaches with its electrons kept, either over less than 0.2 eV or, if that minimum is no hop away, by a way no higher than its lowest hop. Values are for the settled form unless they say otherwise. At charge 0 only forms with both H on metals were searched, and others may lie lower. At +2, which was searched less widely, the pair is H₂, or one H on metal with a hydroxyl near it. A hop moves an O or H by over 1.5 Å to another site, or changes what an H is bonded to. It keeps any trapped electrons at every minimum and saddle on its way, and in r²SCAN has a barrier back of at least 0.15 eV. Its barrier is r²SCAN's highest saddle over the start, with no zero-point energy or correction for images. Where it has several, those within 0.1 eV of that one were tested too, and some lower ones, as where its prefactor is large. Its rate adds the waiting time over any of them that lengthens the wait by a quarter or more in some method. An untested one may still be the slowest. A rate is along that one way, and counts no time in any minimum but the start. A hop's end may fall further. A single hop may be undone, so these aren't the activation energies of diffusion. Climbing-image nudged elastic bands (NEBs) ran towards the likeliest neighbouring minima. A saddle was sought at each hump, and any that converged was relaxed down both sides, until saddles, or NEBs with no hump, joined the two ends, or a few rounds had run. The lowest hops found are given, with each sort of end in turn. Rates are from harmonic transition-state theory with quantum modes and no thermal expansion, times Skodje and Truhlar's tunnelling factor for a parabolic barrier. A prefactor is one saddle's rate divided by exp(−barrier/kT), so it includes the zero-point energy, which the barrier leaves out. Every method's rate has r²SCAN's prefactor, in which any other mode within 15 cm⁻¹ of zero counts as 15. The modes are the whole cell's, at the lower cutoff. Structures and charges are r²SCAN's. In, Ga and Zn count as bonded to O within 2.65, 2.35 and 2.5 Å, and to H within 2.45, 2.2 and 2.25. A bond to O is broken or made if it passes that by 0.15 Å on both sides. Coordinates are in Å from the O, the vacant site, the H or the middle of two H.", "film's_making": "The film is modelled by 8 cubic, periodic and stoichiometric cells of 168 atoms, with no surface and no hydrogen of their own. A learned potential cooled each from a melt, at 10 K/ps from 1,900 to 700 K, in a swollen box that it then released, which left it less dense, with wider voids. r²SCAN relaxed the cells to zero pressure, though a cube keeps a shear stress of about 1 GPa, and aged them: it put a vacancy (neutral, and +2) or a proton at each O, or a hydride beside each metal atom, relaxed, undid that and relaxed again, and kept any form that was over 0.04 eV lower with no O–O or metal–metal bond. A wider search can still find lower ones. A sputtered or ALD film isn't made so, and its structure may differ.", "known_errors": "At 34 sites r²SCAN's search was repeated with twice the effort and another seed. Of their 50 lowest barriers, 37 stayed within 0.05 eV. The rest moved by a median of 24%, and three several-fold, mostly as the defect began in another form. At the full cutoff and with opposite finite differences, 12 hops' r²SCAN prefactors moved by 0.08 of a decade (root mean square; 20%), but the harmonic approximation itself wasn't tested. Converged again in cells eight times as large, in r²SCAN at the lower cutoff, 61 barriers moved by 0.10 eV (root mean square; 12% of their mean), and most where the defect rearranges the film widely. Nine more had saddles whose filled level lay over r²SCAN's conduction edge or within 0.3 eV of it, and at least four of those ionised. Even with their electrons kept at the defect, the nine fell by 25% on average (17% in HSE06 at those structures), and two by over 75%. At the same structures, 31 r²SCAN barriers differed in VASP by 0.05 eV (root mean square; 6%). Against the RPA at the same structures, 36 barriers of defects with H were on average 12% lower in r²SCAN, and 7 to 8% in HSE06 and DD-PBE0, while HISS's scattered by 12%. For 24 of bare vacancies, the root mean square difference was 5% in HSE06 and DD-PBE0, 10% in r²SCAN and 14% in HISS.", "lab_check": "We found no measured barrier or rate that is known to be this defect's, so these values are unchecked. Models of films' anneals and transistors' drift that were built on like calculations have missed their tests against measurements.", "cell": {"atoms": "In24 Ga24 Zn24 O96", "side_Å": 13.34, "film's_density_g/cm³": 5.24}, "site": "cell 8, site 75 (Ga2Zn), an O that was chosen at random, apart from its cell's others", "charges": [{"charge": "0", "start": {"vacant_O_site_in_the_perfect_film": {"its_metals_(and_how_many_O_each_has)": "Ga at 1.81 Å (4 O), Ga at 1.86 Å (4 O), Zn at 2.00 Å (4 O)", "Bader_charge_e": -1.32, "electron's_potential_energy_over_the_mean_at_O_eV": 0.15}, "hydrogen_is": "two H on metals", "hydrogen": [{"nearest_O_Å": 2.711, "its_metals": "Ga at 1.64 Å (3 O), Ga at 1.85 Å (3 O)", "other_H_Å": 2.816, "Bader_charge_e": -0.44}, {"nearest_O_Å": 2.571, "its_metals": "In at 1.76 Å (5 O)", "other_H_Å": 2.816, "Bader_charge_e": -0.37}]}, "search": "61 relaxations at neighbouring places, 19 NEBs and 21 saddles", "ionising": "It can give electrons to the conduction band, as it becomes one H on metal and a hydroxyl. In r²SCAN the lowest such way found has its top 1.70 eV over the start. That is only an upper bound, and has no rate, since the band lies well over its true edge at this k-point.", "hops": [{"hop": "H moves among the metals", "saddles_on_the_way": 1, "H_moves_Å": [0.09, 3.79], "film's_change": {"furthest_move": "O by 0.69 Å", "move_over_0.5_Å": "1 O", "bonds_made": "1 In–O and 1 Zn–O"}, "saddle": {"its_unstable_mode_moves_most": "H", "hydrogen": [{"nearest_O_Å": 2.723, "its_metals": "Ga at 1.65 Å (3 O), Ga at 1.82 Å (3 O)", "other_H_Å": 5.536, "Bader_charge_e": -0.45}, {"nearest_O_Å": 2.203, "its_metals": "In at 1.80 Å (5 O), Ga at 1.91 Å (4 O), In at 2.14 Å (4 O)", "other_H_Å": 5.536, "Bader_charge_e": -0.44}], "atoms_within_3.5_Å_of_the_moving_H_xyz": "H 0.00 0.00 0.00; In -1.34 1.01 -0.66; Ga 0.70 0.16 1.76; In 1.50 -0.66 -1.38; O 1.89 -0.89 0.69; O -0.31 -0.10 -2.25; O -0.63 1.51 1.60; O -0.48 -1.08 2.39; O -2.97 -0.40 -0.40; In -2.26 -1.62 1.40; O -1.65 -2.84 -0.17; O 2.59 1.15 -1.74", "imaginary_wavenumber_cm⁻¹": 295}, "end": {"hydrogen_is": "two H on metals", "hydrogen": [{"nearest_O_Å": 2.722, "its_metals": "Ga at 1.64 Å (3 O), Ga at 1.82 Å (3 O)", "other_H_Å": 6.605, "Bader_charge_e": -0.45}, {"nearest_O_Å": 2.515, "its_metals": "In at 1.86 Å (6 O), In at 1.94 Å (5 O)", "other_H_Å": 6.605, "Bader_charge_e": -0.45}]}, "end_over_the_start_eV": {"r²SCAN": 0.44, "HSE06": 0.49, "DD-PBE0": 0.51, "HISS": 0.6, "HSE06, relaxed": 0.49}, "barrier_eV": {"r²SCAN": 0.88, "HSE06": 0.91, "DD-PBE0": 0.94, "HISS": 1.02, "HSE06, relaxed": 0.89}, "barrier's_range_across_methods": {"eV": 0.14, "percent_of_their_mean": 15}, "zero-point_change_eV": 0.01, "rates": {"100 °C": {"prefactor_THz": 2.5, "log10_of_the_rate_per_second": {"r²SCAN": 0.5, "HSE06": 0.1, "DD-PBE0": -0.3, "HISS": -1.4, "HSE06, relaxed": 0.3}, "range_in_decades": 1.9, "H's_rate_over_D's": 1.1}, "250 °C": {"prefactor_THz": 2.8, "log10_of_the_rate_per_second": {"r²SCAN": 3.9, "HSE06": 3.7, "DD-PBE0": 3.4, "HISS": 2.6, "HSE06, relaxed": 3.9}, "range_in_decades": 1.4, "H's_rate_over_D's": 1.2}, "400 °C": {"prefactor_THz": 3.0, "log10_of_the_rate_per_second": {"r²SCAN": 5.9, "HSE06": 5.7, "DD-PBE0": 5.4, "HISS": 4.8, "HSE06, relaxed": 5.8}, "range_in_decades": 1.1, "H's_rate_over_D's": 1.2}}}, {"hop": "from two H on metals to H₂", "saddles_on_the_way": 1, "H_moves_Å": [2.72, 1.16], "film's_change": {"furthest_move": "Ga by 0.58 Å", "move_over_0.5_Å": "1 Ga", "bonds_made": "1 Zn–O"}, "saddle": {"its_unstable_mode_moves_most": "H", "hydrogen": [{"nearest_O_Å": 2.606, "its_metals": "Ga at 1.89 Å (3 O), Ga at 1.95 Å (3 O)", "other_H_Å": 1.131, "Bader_charge_e": -0.19}, {"nearest_O_Å": 2.644, "its_metals": "In at 1.94 Å (5 O)", "other_H_Å": 1.131, "Bader_charge_e": -0.28}], "atoms_within_3.5_Å_of_the_moving_H_xyz": "H 0.00 0.00 0.00; H -0.56 -0.97 0.17; Ga -0.34 0.65 -1.75; Ga 1.59 1.02 0.50; O 0.13 -1.05 -2.38; O -2.12 0.91 -1.33; O 1.35 0.57 2.25; O 2.79 -0.17 -0.39; In -1.59 -2.61 0.18", "imaginary_wavenumber_cm⁻¹": 1046}, "end": {"hydrogen_is": "H₂", "hydrogen": [{"nearest_O_Å": 2.256, "other_H_Å": 0.753, "Bader_charge_e": -0.04}, {"nearest_O_Å": 2.291, "other_H_Å": 0.753, "Bader_charge_e": 0.03}], "trapped_electrons": {"of_the_highest_filled_level": "Ga with 3 O has 19% (and gains 0.66 e), Ga with 3 O has 16% (and gains 0.56 e)", "closest_of_those_metals": "Ga–Ga at 2.55 Å, against 3.36 in the perfect film"}}, "end_over_the_start_eV": {"r²SCAN": 0.01, "HSE06": 0.07, "DD-PBE0": 0.13, "HISS": 0.22, "HSE06, relaxed": 0.07}, "barrier_eV": {"r²SCAN": 1.14, "HSE06": 1.25, "DD-PBE0": 1.36, "HISS": 1.5, "HSE06, relaxed": 1.26}, "barrier's_range_across_methods": {"eV": 0.36, "percent_of_their_mean": 27}, "zero-point_change_eV": -0.1, "rates": {"100 °C": {"prefactor_THz": 200.0, "log10_of_the_rate_per_second": {"r²SCAN": -1.1, "HSE06": -2.6, "DD-PBE0": -4.0, "HISS": -5.9, "HSE06, relaxed": -2.7}, "range_in_decades": 4.8, "H's_rate_over_D's": 3.2}, "250 °C": {"prefactor_THz": 74.0, "log10_of_the_rate_per_second": {"r²SCAN": 2.9, "HSE06": 1.8, "DD-PBE0": 0.8, "HISS": -0.6, "HSE06, relaxed": 1.7}, "range_in_decades": 3.4, "H's_rate_over_D's": 2.2}, "400 °C": {"prefactor_THz": 48.0, "log10_of_the_rate_per_second": {"r²SCAN": 5.1, "HSE06": 4.3, "DD-PBE0": 3.5, "HISS": 2.5, "HSE06, relaxed": 4.2}, "range_in_decades": 2.7, "H's_rate_over_D's": 1.8}}}, {"hop": "from two H on metals to one H on metal and a hydroxyl", "saddles_on_the_way": 1, "H_moves_Å": [2.24, 0.69], "film's_change": {"furthest_move": "Ga by 0.63 Å", "move_over_0.5_Å": "1 Ga, 1 Zn and 1 O"}, "saddle": {"its_unstable_mode_moves_most": "H", "hydrogen": [{"nearest_O_Å": 1.421, "next_O_Å": 2.66, "between_those_O_Å": 2.95, "nearest_O's_metals": "Ga at 1.96 Å (3 O), Ga at 2.02 Å (4 O), Zn at 2.08 Å (4 O)", "its_metals": "Ga at 1.75 Å (3 O)", "other_H_Å": 2.572, "Bader_charge_e": 0.1}, {"nearest_O_Å": 2.599, "its_metals": "In at 1.75 Å (5 O)", "other_H_Å": 2.572, "Bader_charge_e": -0.37}], "atoms_within_3.5_Å_of_the_moving_H_xyz": "H 0.00 0.00 0.00; O -1.16 -0.24 -0.78; Ga 0.60 -0.64 -1.52; Ga 2.18 -0.12 0.77; H 0.06 -2.54 0.37; O -0.81 2.53 0.19; Zn -2.09 1.41 1.26; O 1.07 0.41 -2.91; Zn -2.40 -1.92 -0.71; Ga -2.80 0.74 -1.45; O 0.89 -2.34 -2.09; O 1.98 -0.62 2.52; O -2.05 0.03 2.61", "imaginary_wavenumber_cm⁻¹": 1495}, "end": {"hydrogen_is": "one H on metal and a hydroxyl", "hydrogen": [{"nearest_O_Å": 1.007, "next_O_Å": 1.63, "between_those_O_Å": 2.58, "nearest_O's_metals": "Ga at 2.00 Å (4 O), Ga at 2.01 Å (3 O), Zn at 2.28 Å (4 O)", "other_H_Å": 3.186, "Bader_charge_e": 0.62}, {"nearest_O_Å": 2.503, "its_metals": "Zn at 1.75 Å (4 O), In at 1.86 Å (4 O)", "other_H_Å": 3.186, "Bader_charge_e": -0.41}], "trapped_electrons": {"of_the_highest_filled_level": "Ga with 3 O has 16% (and gains 0.62 e), Ga with 3 O has 16% (and gains 0.61 e)", "closest_of_those_metals": "Ga–Ga at 2.52 Å, against 3.36 in the perfect film"}}, "end_over_the_start_eV": {"r²SCAN": 0.43, "HSE06": 0.35, "DD-PBE0": 0.38, "HISS": 0.42, "HSE06, relaxed": 0.35}, "barrier_eV": {"r²SCAN": 2.14, "HSE06": 2.22, "DD-PBE0": 2.32, "HISS": 2.51, "HSE06, relaxed": 2.21}, "barrier's_range_across_methods": {"eV": 0.37, "percent_of_their_mean": 16}, "zero-point_change_eV": -0.09, "rates": {"100 °C": {"prefactor_THz": 2500.0, "log10_of_the_rate_per_second": {"r²SCAN": -13.5, "HSE06": -14.6, "DD-PBE0": -15.9, "HISS": -18.6, "HSE06, relaxed": -14.5}, "range_in_decades": 5.0, "H's_rate_over_D's": 7.9}, "250 °C": {"prefactor_THz": 350.0, "log10_of_the_rate_per_second": {"r²SCAN": -6.1, "HSE06": -6.9, "DD-PBE0": -7.8, "HISS": -9.7, "HSE06, relaxed": -6.8}, "range_in_decades": 3.6, "H's_rate_over_D's": 2.4}, "400 °C": {"prefactor_THz": 200.0, "log10_of_the_rate_per_second": {"r²SCAN": -1.7, "HSE06": -2.4, "DD-PBE0": -3.1, "HISS": -4.5, "HSE06, relaxed": -2.3}, "range_in_decades": 2.8, "H's_rate_over_D's": 1.9}}}]}], "note_on_the_runs": "A run of rough relaxations has up to four, with the time of all and the steps of the longest.", "run_times": ["rough r²SCAN relaxations of a search, in our DFT code, 16 runs (169 atoms): 322 to 747 s each on 8 vCPUs (AMD EPYC).", "rough r²SCAN bands, with their saddles and descents, in our DFT code, 19 runs (169 atoms): 202 to 3,468 s each on 8 vCPUs (AMD EPYC).", "r²SCAN saddle search and single point, in our DFT code, 4 runs (169 atoms): 314 to 440 s each on 8 vCPUs (AMD EPYC, Intel Xeon).", "single points in HSE06, DD-PBE0, HISS, with the search for lower states, in our DFT code, 6 runs (169 atoms): 39 to 56 s each on one H200.", "HSE06 saddle search and single point, in our DFT code, 3 runs (169 atoms): 40 to 65 s each on one H200.", "r²SCAN relaxation and single point, in our DFT code, 3 runs (169 atoms): 265 to 385 s each on 8 vCPUs (AMD EPYC).", "HSE06 relaxation and single point, in our DFT code, 3 runs (169 atoms): 22 to 36 s each on one H200.", "the whole cell's rough r²SCAN force constants, by finite differences, in our DFT code, 3 runs (169 atoms): 199 to 212 s each on one H200.", "the whole cell's rough r²SCAN force constants, by finite differences, in our DFT code (169 atoms): 206 s on one H100."]}